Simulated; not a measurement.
{"formula": "Ac6CrGe2S14", "space_group": "P1", "property": "magnetic ground state among collinear orders", "method": {"name": "r²SCAN+rVV10", "program": "dft", "known_error": "On insulators without a U in our tests, it told rightly whether a magnet has a net moment or is an antiferromagnet in 124 of 135, missed measured ordered moments by 0.4 μB on average, and gave an order to 9 of 22 that really have none."}, "notes": ["The moments are spins alone, and a site's is that within a sphere whose radius is about 0.4 of its atom's shortest bond.", "The values with spin–orbit coupling rest on a further run, with no atom moved and the spins started along c. All the others leave it out.", "Without a U, the gap in r²SCAN+rVV10 of a compound with moments on an open d shell can be several times too narrow."], "caution": "Some of these results are doubtful; see the notes after them.", "structure": {"cell": {"a": 5.904, "b": 10.535, "c": 10.706, "alpha": 119.08, "beta": 90.53, "gamma": 90.08}, "sites": [["Cr", "1a", 0, 0, 0], ["Ac", "1a", 0.2585, 0.2358, 0.365], ["Ac", "1a", 0.2644, 0.6458, 0.8764], ["Ac", "1a", 0.2674, 0.1212, 0.7705], ["Ac", "1a", 0.7514, 0.3556, 0.1249], ["Ac", "1a", 0.7538, 0.8818, 0.2338], ["Ac", "1a", 0.7584, 0.763, 0.6371], ["Ge", "1a", 0.334, 0.6707, 0.3335], ["Ge", "1a", 0.8445, 0.3309, 0.6695], ["S", "1a", 0.2274, 0.2307, 0.0835], ["S", "1a", 0.2276, 0.9216, 0.1512], ["S", "1a", 0.2483, 0.8291, 0.7396], ["S", "1a", 0.4743, 0.5939, 0.1154], ["S", "1a", 0.4746, 0.3348, 0.6721], ["S", "1a", 0.4773, 0.8919, 0.4734], ["S", "1a", 0.4785, 0.5213, 0.4046], ["S", "1a", 0.7502, 0.1738, 0.2626], ["S", "1a", 0.7712, 0.0764, 0.8486], ["S", "1a", 0.7727, 0.77, 0.9215], ["S", "1a", 0.9648, 0.6661, 0.33], ["S", "1a", 0.9824, 0.1095, 0.5303], ["S", "1a", 0.9853, 0.4781, 0.595], ["S", "1a", 0.9864, 0.409, 0.8882]], "relaxed_in": "r²SCAN+rVV10", "starting_structure": "a guess, made by putting other elements into another crystal's structure, and relaxing or resizing it with learned potentials"}, "values": {"magnetic_order": "antiferromagnetic", "kind_of_order_is_decided_in_this_method": true, "net_moment_μB_per_formula_unit": 0.0, "site_moments_μB": {"Cr": [3.43, -3.43]}, "with_spin_orbit": {"sizes_of_spin_moments_μB": {"Cr": 3.43}}, "without_it_on_the_same_k_points": {"sizes_of_spin_moments_μB": {"Cr": 3.43}}, "list_of_orders_from_another_structure_or_filling": [{"order": "the ground state's order (spins opposed in all of the Cr–Cr pairs at 5.90 Å, none at 10.53 Å and none at 10.71 Å)", "energy_meV_per_magnetic_atom": -1.0}, {"order": "spins opposed in all of the Cr–Cr pairs at 5.90 Å, all at 10.53 Å and all at 10.71 Å", "energy_meV_per_magnetic_atom": -1.0}, {"order": "spins opposed in all of the Cr–Cr pairs at 5.90 Å, none at 10.53 Å and all at 10.71 Å", "energy_meV_per_magnetic_atom": -0.9}, {"order": "parallel spins", "energy_meV_per_magnetic_atom": 0}]}, "ground_state": {"method": "r²SCAN+rVV10", "program": "dft", "energy_above_hull_meV_per_atom": 7}, "notes_on_the_results": {"notes": ["By their coarse meshes of k-points, the list's energies can be several meV off.", "The runs in the list of orders had another structure, spin state or filling of the orbitals than the ground state, so their energies don't measure the coupling of its spins.", "The crystal's relaxation began in space group P3 with 23 atoms in the primitive cell, and didn't keep that symmetry.", "Spins are opposed in all of the Cr–Cr pairs at 5.90 Å. The spins form alternating (100) layers, 5.9 Å apart.", "This is the lowest state found from 12 collinear starts. The list's distances and energies, per Cr, are from rougher runs with fewer k-points, on one structure close to the final one. With the two compared states relaxed and with the full k-points, this state lies 1.1 meV per Cr below parallel spins. The list leaves out further states, from 0.0 up.", "The starting structure's symmetry leaves electrons in a partly filled degenerate level, so strains that split it were tried too, and led to this state.", "Parallel spins gain 220 meV per Cr on leaving the crystal's symmetry, under which the electrons share a degenerate level's orbitals equally. That comes from filling some of those orbitals rather than others, together with the distortion, and mostly from the filling if the atoms hardly move. The comparison of the orders allows for it."]}}